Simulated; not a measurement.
{"material": "R-3m Sr₂NI(10-11) on I-42d AgAlS₂(110)", "family": "junctions of semiconductors and insulators", "design": {"substrate": "AgAlS2", "film": "Sr2NI", "fit": 1}, "method": "One abrupt interface between two stoichiometric slabs in vacuum, at 0 K, with the film strained to the substrate. Indices are on the axes of each space group's standard setting. Each crystal was relaxed beforehand in r²SCAN+rVV10 in VASP. The learned potential PET-MAD ranked its faces and endings, and with D3 chose the arrangement, and but for magnetic metals and some other magnets set the film's thinning and inner displacements and each slab's far face, which DFT holds as they are. r²SCAN+rVV10 in our DFT code (PAW, 480 eV, dipole correction) relaxed up to 6 Å on each side of the interface, and the same atoms of each slab alone, for up to three pairs of endings. The values are those of the pair with the highest work of separation less the cost of its two cuts, which is the potential's less what the bare slabs gain in DFT. Band edges are those of the unstrained bulk crystals in HSE06, plus any spin–orbit shift from r²SCAN in VASP, lined up by the atoms' potentials in each slab's middle, and followed to the interface along any field there.", "check_against_measurements": {"summary": "The valence offsets were compared with published measurements on 103 pairs, whatever face was measured, and the conduction offsets on 40, many of them derived from measured gaps. They were 0.91 and 0.93 eV off (root mean square). Half of the valence offsets were within 0.38 eV, but 19 missed by over 1 eV, and the worst by 3.9 eV. Sorted afterwards, those with a face that is said to be made neutral by a partly filled plane, or with a warning of a field, did no better than predicting no change, and those with a gap of over 6 eV were about 1.2 eV off. The work and the dipole are unchecked. About a fifth of the library was added after this comparison: most of its magnets, ordered alloys and semimetals, every crystal of over 24 atoms, and those with Pr, Nd or a noble gas.", "properties": {"valence offset": {"bar": "missed, with a mean error in a change of 0.92 eV, against a bar of 0.35 and 1.76 for predicting no change", "least_change_taken_as_resolved": "0.95 eV"}, "conduction offset": {"bar": "missed, with a mean error in a change of 0.70 eV, against a bar of 0.35 and 1.42 for predicting no change", "least_change_taken_as_resolved": "0.95 eV"}}}, "known_limit": "Our DFT code often warns that a k-mesh, which is shifted off Γ, lacks the crystal's symmetry. For 107 bulk crystals with that warning, the HSE06 gaps were within 0.1 eV of VASP's. Its effect on the slabs is untested.", "warnings": ["Nothing tests how far the two crystals would react in time, or whether this interface could be grown. Other faces, endings or oxygen contents can give very different values."], "caution": "Some of these results are doubtful; see the notes after them.", "substrate": {"formula": "AgAlS2", "space_group": "I-42d", "lattice_lengths_A": [5.707, 5.707, 10.278], "face": "(110)", "cells_in_the_ending": 1, "outer_planes_before_relaxing": "AgAlS, S at 0.4 Å, AgAlS at 2.1 Å, S at 2.4 Å", "on_the_relaxed_bare_face": "each element's outermost atom lies at a depth of 0.0 Å for S, 1.0 Å for Ag and 1.0 Å for Al", "hse06_gap_eV": 3.19, "r2scan_rvv10_gap_without_spin_orbit_coupling_eV": 2.51, "spin_orbit_coupling_included": true, "bare_ionisation_energy_eV": 6.93, "bare_electron_affinity_eV": 3.73}, "film": {"formula": "Sr2NI", "space_group": "R-3m", "lattice_lengths_A": [4.003, 4.003, 23.135], "face": "(10-11)", "cells_in_the_ending": 2, "outer_planes_before_relaxing": "I, Sr₂ at 0.8 Å, N₂ at 1.7 Å, Sr₂ at 2.7 Å", "on_the_relaxed_bare_face": "each element's outermost atom lies at a depth of 0.0 Å for I, 1.5 Å for Sr and 2.5 Å for N", "note": "The lattice lengths are the unstrained crystal's, and the bare levels the strained film's.", "hse06_gap_eV": 2.8, "r2scan_rvv10_gap_without_spin_orbit_coupling_eV": 2.2, "spin_orbit_coupling_included": true, "bare_ionisation_energy_eV": 4.6, "bare_electron_affinity_eV": 1.8}, "fit": "4 cells of Sr₂NI(10-11) on 3 of AgAlS₂(110), with [01-1-1] along [1-10], in 124.4 Å² and 204 atoms; the film is strained by +0.3% and −0.6% in the plane and +0.3% along its normal", "values": {"valence_offset_eV": 1.88, "conduction_offset_eV": 1.49, "work_of_separation_J_per_m2": 0.51, "shortest_distance_across_A": 2.59, "interface_dipole_eV": -0.45, "alignment": "staggered (type II), with the lower conduction edge in AgAlS₂ and the higher valence edge in Sr₂NI"}, "standard_errors": {}, "definitions": {"valence_offset_eV": "The film's valence edge less the substrate's.", "conduction_offset_eV": "The film's conduction edge less the substrate's.", "work_of_separation_J_per_m2": "The energy to part the interface into two relaxed slabs, with the film still strained.", "shortest_distance_across_A": "The shortest distance between an atom of the substrate and one of the film.", "interface_dipole_eV": "How far joining raises the film's levels against the substrate's, from where a common vacuum level puts them."}, "search": ["the learned potential PET-MAD, with D3's dispersion, relaxed 32 placings, and has a work of separation of 0.59 J/m² for this one", "AgAlS₂ ends, before relaxing and in one cell of its face, in AgAlS, S at 0.4 Å, AgAlS at 2.1 Å, S at 2.4 Å", "Sr₂NI(10-11) is made neutral by a partly filled outer plane, and ends, before relaxing and in 2 cells of its face, in I, Sr₂ at 0.8 Å, N₂ at 1.7 Å, Sr₂ at 2.7 Å"], "other_endings": [], "bonding": "shortest distance across 2.59 Å (I–Al, the film's atom first); contacts within 1.17 times their covalent radii and 0.7 Å of both atoms' shortest: I–Al 1.6 per nm² at 2.59–2.61 Å, Sr–S 4.0 per nm² at 2.92–3.47 Å, Sr–Ag 0.8 per nm² at 3.75 Å", "structure": {"cell_A": [[4.985, 6.348, 0.0], [-14.617, 6.348, 0.0], [0.0, 0.0, 53.76]], "symbols": "S Ag Al S S Ag Al S S Ag Al S S Ag Al S S Ag Al S S Ag Al S S Ag Al S S Ag Al S S Ag Al S S Ag Al S S Ag Al S S Ag Al S S Ag Al S S Ag Al S S Ag Al S S Ag Al S S Ag Al S S Ag Al S S Ag Al S S Ag Al S S Ag Al S S Ag Al S S Ag Al S S Ag Al S S Ag Al S S Ag Al S S Ag Al S I Sr Sr N N Sr Sr I I Sr Sr N N Sr Sr I I Sr Sr N N Sr Sr I I Sr Sr N N Sr Sr I I Sr Sr N N Sr Sr I I Sr Sr N N Sr Sr I I Sr Sr N N Sr Sr I I Sr Sr N N Sr Sr I I Sr Sr N N Sr Sr I I Sr Sr N N Sr Sr I I Sr Sr N N Sr Sr I I Sr Sr N N Sr Sr I", "substrate_atoms": 108, "positions_from_the_learned_potential_A": [[-8.43, 3.83, 7.04], [-7.83, 5.99, 8.02], [-5.12, 9.35, 8.09], [-5.63, 7.22, 7.71], [-6.56, 10.39, 9.42], [-9.1, 9.62, 9.34], [-11.34, 6.29, 9.56], [-2.69, 7.07, 9.81], [-5.92, 6.97, 11.42], [-5.58, 9.49, 11.62], [-8.08, 6.35, 11.61], [-8.19, 4.1, 11.74], [-2.45, 7.28, 13.44], [-11.35, 6.35, 13.62], [-2.32, 9.52, 13.62], [-6.71, 10.18, 13.79], [-8.43, 3.83, 15.46], [-8.08, 6.35, 15.63], [-5.59, 9.52, 15.63], [-5.72, 7.28, 15.81], [-6.49, 10.46, 17.47], [-8.86, 9.52, 17.65], [-11.35, 6.35, 17.65], [-2.67, 7.0, 17.83], [-5.91, 7.0, 19.55], [-5.53, 9.5, 19.64], [-8.07, 6.39, 19.65], [-8.19, 4.14, 19.87], [-2.53, 7.34, 21.48], [-5.0, 6.69, 22.04], [-8.84, 9.57, 21.75], [-6.73, 10.4, 21.75], [-8.33, 3.75, 23.57], [-7.64, 6.17, 23.34], [-5.32, 9.21, 22.93], [-6.06, 7.79, 24.4], [-9.98, 10.18, 7.04], [-9.38, 12.34, 8.02], [-11.65, 9.35, 8.09], [-12.16, 7.22, 7.71], [1.52, 4.04, 9.42], [-1.02, 3.28, 9.34], [1.73, 6.29, 9.56], [-9.23, 7.07, 9.81], [-12.46, 6.97, 11.42], [-12.11, 9.49, 11.62], [-14.61, 6.35, 11.61], [-9.74, 10.44, 11.74], [-8.98, 7.28, 13.44], [1.72, 6.35, 13.62], [-8.86, 9.52, 13.62], [1.37, 3.83, 13.79], [-9.98, 10.18, 15.46], [0.0, 0.0, 15.63], [2.49, 3.17, 15.63], [-12.25, 7.28, 15.81], [1.59, 4.11, 17.47], [-0.77, 3.17, 17.65], [1.72, 6.35, 17.65], [-9.2, 7.0, 17.83], [-12.47, 6.97, 19.5], [-12.06, 9.48, 19.56], [-9.64, 12.67, 19.65], [-9.75, 10.43, 19.88], [-8.95, 7.33, 21.51], [-11.39, 6.67, 21.76], [-0.65, 3.13, 21.66], [1.55, 3.66, 21.85], [-9.89, 10.1, 23.72], [-14.01, 6.24, 23.17], [-11.99, 9.12, 23.65], [-11.91, 6.98, 24.22], [-1.9, 3.83, 7.04], [-1.3, 5.99, 8.02], [-3.57, 3.0, 8.09], [0.91, 7.22, 7.71], [-5.01, 4.04, 9.42], [-2.57, 9.62, 9.34], [-4.81, 6.29, 9.56], [-1.15, 0.72, 9.81], [0.61, 6.97, 11.42], [-4.03, 3.14, 11.62], [-1.54, 6.35, 11.61], [-1.66, 4.1, 11.74], [-0.9, 0.93, 13.44], [-4.82, 6.35, 13.62], [-0.77, 3.17, 13.62], [-5.16, 3.83, 13.79], [-1.89, 3.83, 15.46], [-1.55, 6.35, 15.63], [-4.04, 3.17, 15.63], [0.82, 7.28, 15.81], [-4.94, 4.11, 17.47], [-2.32, 9.52, 17.65], [-4.82, 6.35, 17.65], [-1.12, 0.65, 17.83], [0.6, 7.0, 19.53], [-3.99, 3.16, 19.63], [-1.55, 6.33, 19.66], [-1.62, 4.09, 19.85], [-0.92, 0.88, 21.5], [1.68, 6.2, 21.7], [-7.17, 3.24, 21.67], [-5.08, 4.06, 21.8], [-1.67, 3.84, 23.5], [-0.96, 6.19, 23.07], [-3.82, 3.21, 23.49], [1.04, 7.4, 23.86], [-5.63, 9.09, 46.72], [-4.82, 6.17, 45.28], [-1.03, 4.53, 45.3], [-3.38, 4.28, 44.26], [-7.06, 5.84, 44.23], [-2.23, 1.98, 43.62], [-5.84, 3.62, 43.47], [-3.77, 8.28, 42.9], [-0.15, 6.71, 42.9], [-3.05, 5.01, 41.92], [-6.75, 6.6, 41.89], [-1.86, 2.83, 40.99], [-5.51, 4.41, 41.01], [-7.92, 3.88, 40.1], [-4.26, 2.29, 40.1], [-2.2, 6.98, 39.33], [-5.85, 8.56, 39.33], [-1.45, 3.72, 38.56], [-5.11, 5.31, 38.56], [-7.53, 4.75, 37.61], [-3.88, 3.16, 37.61], [-1.31, 8.96, 36.66], [2.34, 7.37, 36.66], [-0.58, 5.71, 35.89], [-4.23, 7.3, 35.89], [-7.14, 5.63, 35.12], [-3.49, 4.04, 35.12], [-5.91, 3.49, 34.18], [-2.26, 1.9, 34.18], [0.31, 7.7, 33.23], [-3.35, 9.28, 33.23], [-6.27, 7.62, 32.46], [-2.61, 6.03, 32.46], [-5.52, 4.37, 31.69], [-1.87, 2.78, 31.69], [-4.28, 2.26, 30.86], [-7.95, 3.85, 30.82], [-5.41, 9.61, 29.8], [-1.78, 7.99, 29.89], [-4.69, 6.36, 28.95], [-1.01, 4.78, 28.88], [-3.9, 3.08, 28.36], [-7.56, 4.63, 28.19], [-5.07, 10.43, 27.49], [-1.51, 8.71, 27.61], [-3.74, 8.49, 26.39], [0.02, 6.97, 26.54], [-4.49, 4.73, 25.5], [1.68, 5.92, 46.72], [-12.13, 9.34, 45.28], [-8.33, 7.7, 45.3], [-10.69, 7.46, 44.26], [0.24, 2.67, 44.23], [-9.54, 5.15, 43.62], [-13.15, 6.79, 43.47], [3.54, 5.11, 42.9], [-7.46, 9.88, 42.9], [-10.35, 8.18, 41.92], [0.56, 3.43, 41.89], [-9.16, 6.0, 40.99], [-12.82, 7.59, 41.01], [-0.61, 0.7, 40.1], [-11.57, 5.46, 40.1], [-9.5, 10.15, 39.33], [1.46, 5.39, 39.33], [-8.76, 6.89, 38.56], [-12.42, 8.48, 38.56], [-0.22, 1.58, 37.61], [-11.19, 6.34, 37.61], [-8.62, 12.14, 36.66], [-4.97, 10.55, 36.66], [-7.88, 8.89, 35.89], [3.08, 4.12, 35.89], [0.17, 2.46, 35.12], [-10.8, 7.22, 35.12], [-13.22, 6.66, 34.18], [-9.57, 5.07, 34.18], [-7.0, 10.87, 33.23], [3.96, 6.11, 33.23], [1.04, 4.45, 32.46], [-9.92, 9.21, 32.46], [-12.83, 7.54, 31.69], [-9.18, 5.95, 31.69], [-11.58, 5.42, 30.81], [-0.6, 0.67, 30.84], [1.97, 6.39, 29.88], [-9.01, 11.16, 29.8], [-11.88, 9.52, 29.0], [-8.27, 7.97, 28.51], [-11.21, 6.3, 28.24], [-0.2, 1.56, 28.36], [2.33, 7.3, 27.66], [-8.68, 12.05, 27.53], [3.7, 5.71, 26.28], [-7.3, 10.38, 26.17], [1.14, 3.75, 25.61]], "relaxed_positions_A": [[-8.43, 3.83, 7.04], [-7.83, 5.99, 8.02], [-5.12, 9.35, 8.09], [-5.63, 7.22, 7.71], [-6.56, 10.39, 9.42], [-9.1, 9.62, 9.34], [-11.34, 6.29, 9.56], [-2.69, 7.07, 9.81], [-5.92, 6.97, 11.42], [-5.58, 9.49, 11.62], [-8.08, 6.35, 11.61], [-8.19, 4.1, 11.74], [-2.45, 7.28, 13.44], [-11.35, 6.35, 13.62], [-2.32, 9.52, 13.62], [-6.71, 10.18, 13.79], [-8.43, 3.83, 15.46], [-8.08, 6.35, 15.63], [-5.59, 9.52, 15.63], [-5.72, 7.28, 15.81], [-6.49, 10.46, 17.47], [-8.86, 9.52, 17.65], [-11.35, 6.35, 17.65], [-2.67, 7.0, 17.83], [-5.89, 6.97, 19.54], [-5.55, 9.47, 19.62], [-8.06, 6.37, 19.66], [-8.2, 4.13, 19.86], [-2.53, 7.33, 21.49], [-5.0, 6.68, 22.13], [-8.85, 9.54, 21.76], [-6.73, 10.36, 21.72], [-8.34, 3.77, 23.57], [-7.62, 6.21, 23.44], [-5.34, 9.24, 23.0], [-6.11, 7.87, 24.5], [-9.98, 10.18, 7.04], [-9.38, 12.34, 8.02], [-11.65, 9.35, 8.09], [-12.16, 7.22, 7.71], [1.52, 4.04, 9.42], [-1.02, 3.28, 9.34], [1.73, 6.29, 9.56], [-9.23, 7.07, 9.81], [-12.46, 6.97, 11.42], [-12.11, 9.49, 11.62], [-14.61, 6.35, 11.61], [-9.74, 10.44, 11.74], [-8.98, 7.28, 13.44], [1.72, 6.35, 13.62], [-8.86, 9.52, 13.62], [1.37, 3.83, 13.79], [-9.98, 10.18, 15.46], [0.0, 0.0, 15.63], [2.49, 3.17, 15.63], [-12.25, 7.28, 15.81], [1.59, 4.11, 17.47], [-0.77, 3.17, 17.65], [1.72, 6.35, 17.65], [-9.2, 7.0, 17.83], [-12.47, 6.97, 19.49], [-12.07, 9.47, 19.58], [-9.64, 12.66, 19.66], [-9.74, 10.42, 19.87], [-8.93, 7.3, 21.52], [-11.39, 6.64, 21.75], [-0.66, 3.12, 21.66], [1.53, 3.66, 21.83], [-9.9, 10.12, 23.69], [-14.0, 6.26, 23.21], [-12.0, 9.14, 23.64], [-11.89, 7.0, 24.18], [-1.9, 3.83, 7.04], [-1.3, 5.99, 8.02], [-3.57, 3.0, 8.09], [0.91, 7.22, 7.71], [-5.01, 4.04, 9.42], [-2.57, 9.62, 9.34], [-4.81, 6.29, 9.56], [-1.15, 0.72, 9.81], [0.61, 6.97, 11.42], [-4.03, 3.14, 11.62], [-1.54, 6.35, 11.61], [-1.66, 4.1, 11.74], [-0.9, 0.93, 13.44], [-4.82, 6.35, 13.62], [-0.77, 3.17, 13.62], [-5.16, 3.83, 13.79], [-1.89, 3.83, 15.46], [-1.55, 6.35, 15.63], [-4.04, 3.17, 15.63], [0.82, 7.28, 15.81], [-4.94, 4.11, 17.47], [-2.32, 9.52, 17.65], [-4.82, 6.35, 17.65], [-1.12, 0.65, 17.83], [0.6, 7.0, 19.52], [-4.01, 3.16, 19.66], [-1.56, 6.34, 19.67], [-1.62, 4.09, 19.84], [-0.93, 0.87, 21.5], [1.66, 6.21, 21.74], [-7.2, 3.23, 21.68], [-5.11, 4.06, 21.79], [-1.71, 3.83, 23.47], [-0.99, 6.19, 23.16], [-3.86, 3.23, 23.5], [1.01, 7.41, 23.88], [-5.63, 9.11, 46.77], [-4.82, 6.19, 45.34], [-1.02, 4.55, 45.35], [-3.38, 4.3, 44.32], [-7.06, 5.86, 44.28], [-2.23, 2.0, 43.68], [-5.84, 3.64, 43.53], [-3.77, 8.3, 42.96], [-0.15, 6.73, 42.96], [-3.04, 5.03, 41.98], [-6.75, 6.62, 41.95], [-1.85, 2.85, 41.05], [-5.51, 4.43, 41.06], [-7.92, 3.9, 40.16], [-4.26, 2.31, 40.16], [-2.19, 6.99, 39.39], [-5.85, 8.58, 39.39], [-1.45, 3.74, 38.62], [-5.11, 5.33, 38.62], [-7.53, 4.77, 37.67], [-3.88, 3.18, 37.67], [-1.31, 8.98, 36.72], [2.34, 7.39, 36.72], [-0.57, 5.73, 35.95], [-4.23, 7.32, 35.95], [-7.14, 5.65, 35.18], [-3.49, 4.06, 35.18], [-5.91, 3.51, 34.23], [-2.26, 1.92, 34.23], [0.31, 7.72, 33.28], [-3.35, 9.3, 33.28], [-6.26, 7.64, 32.51], [-2.61, 6.05, 32.51], [-5.52, 4.39, 31.74], [-1.87, 2.8, 31.74], [-4.28, 2.27, 30.87], [-7.95, 3.87, 30.83], [-5.42, 9.61, 29.87], [-1.77, 8.0, 29.95], [-4.68, 6.39, 28.95], [-1.01, 4.79, 28.87], [-3.9, 3.1, 28.43], [-7.57, 4.66, 28.33], [-5.06, 10.44, 27.56], [-1.48, 8.74, 27.66], [-3.73, 8.56, 26.47], [0.03, 6.99, 26.6], [-4.53, 4.75, 25.48], [1.68, 5.94, 46.77], [-12.13, 9.36, 45.34], [-8.33, 7.72, 45.35], [-10.69, 7.48, 44.32], [0.24, 2.69, 44.28], [-9.54, 5.17, 43.68], [-13.15, 6.81, 43.53], [3.54, 5.13, 42.96], [-7.46, 9.9, 42.96], [-10.35, 8.2, 41.98], [0.56, 3.45, 41.95], [-9.16, 6.02, 41.05], [-12.82, 7.61, 41.06], [-0.61, 0.72, 40.16], [-11.57, 5.48, 40.16], [-9.5, 10.17, 39.39], [1.46, 5.41, 39.39], [-8.76, 6.91, 38.62], [-12.42, 8.5, 38.62], [-0.22, 1.6, 37.67], [-11.19, 6.36, 37.67], [-8.62, 12.15, 36.72], [-4.97, 10.57, 36.72], [-7.88, 8.9, 35.95], [3.08, 4.14, 35.95], [0.17, 2.48, 35.18], [-10.8, 7.24, 35.18], [-13.22, 6.68, 34.23], [-9.57, 5.09, 34.23], [-7.0, 10.89, 33.28], [3.96, 6.13, 33.28], [1.04, 4.47, 32.51], [-9.92, 9.23, 32.51], [-12.83, 7.56, 31.74], [-9.18, 5.97, 31.74], [-11.58, 5.44, 30.83], [-0.6, 0.69, 30.86], [1.96, 6.41, 29.95], [-9.02, 11.17, 29.87], [-11.87, 9.56, 28.99], [-8.27, 8.0, 28.5], [-11.21, 6.32, 28.36], [-0.2, 1.58, 28.45], [2.32, 7.3, 27.71], [-8.67, 12.07, 27.6], [3.7, 5.7, 26.39], [-7.29, 10.41, 26.28], [1.14, 3.75, 25.58]], "largest_force_eV_per_A": 0.051}, "notes_on_the_results": {"warnings": ["Sr₂NI's bare levels, and so the dipole, are those of its partly filled plane, and may be far from a real surface's. So may the line-up, where the crystals hardly bond.", "The joined cell has rearranged, moving an atom of I in Sr₂NI by 2.9 Å, and another search could end elsewhere."]}, "run_times": ["structure search with the learned potential PET-MAD and D3 (204 atoms): 273 s on 16 vCPUs (Intel Xeon).", "r²SCAN+rVV10 potentials and edges of a bulk crystal in our DFT code, 2 runs (4 to 8 atoms): 5 s each on 16 vCPUs (AMD EPYC).", "HSE06 band edges of a bulk crystal in our DFT code, 2 runs (4 to 8 atoms): 7 to 9 s each on 16 vCPUs (AMD EPYC).", "r²SCAN+rVV10 relaxation of a slab in our DFT code, 3 runs (96 to 204 atoms): 112 to 1,484 s each on 16 vCPUs (AMD EPYC, Intel Xeon).", "r²SCAN+rVV10 single point of a slab in our DFT code, 3 runs (96 to 204 atoms): 109 to 525 s each on 16 vCPUs (Intel Xeon)."]}